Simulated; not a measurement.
{"formula": "Cs3GeS3", "space_group": "C2/m", "property": "Bader charges", "method": {"name": "r²SCAN+rVV10, with Bader's analysis of the density", "program": "our DFT code", "known_error": "In our tests on over 100 crystals, our DFT code's and VASP's mean charges of an element differed by 0.01 e in the median, and by about 0.3 e at most, in perchlorates, where our DFT code's match a calculation with all the electrons."}, "notes": ["A Bader charge is not an oxidation state: in a salt it's usually smaller, and in an alloy it also counts how the atoms share the space.", "Our own script averages the atoms' charges, and gives any maximum of the density on a bond between two like atoms of a non-metal or metalloid to those atoms.", "The remaining notes are on the crystal's structure and ground state.", "The gap in r²SCAN+rVV10 is typically 20 to 30% too narrow, by our tests."], "structure": {"cell": {"a": 9.297, "b": 13.326, "c": 8.602, "beta": 115.08}, "sites": [["Cs", "4e", 0.25, 0.25, 0], ["Cs", "4h", 0, 0.1711, 0.5], ["Cs", "4i", 0.2721, 0, 0.3145], ["Ge", "4i", 0.3881, 0, 0.8507], ["S", "4i", 0.1509, 0, 0.8603], ["S", "8j", 0.0919, 0.363, 0.2893]], "relaxed_in": "r²SCAN+rVV10", "starting_structure": "a guess, made by putting other elements into another crystal's structure, and relaxing or resizing it with learned potentials"}, "values": {"mean_charges_e": {"Cs": 0.8, "Ge": 1.05, "S": -1.14}, "mean_basin_volumes_Å3": {"Cs": 38.4, "Ge": 15.4, "S": 36.2}}, "ground_state": {"method": "r²SCAN+rVV10", "program": "our DFT code", "energy_above_hull_meV_per_atom": 0, "magnetic_order": "none"}, "run_times": {"this_property": ["Our DFT code, r²SCAN+rVV10 single point with Bader charges (14 atoms, 84 k-points): 20 s on 16 vCPUs (Intel Xeon)."]}}